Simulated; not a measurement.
{"material": "amorphous Si₈₅Sc₁₀Y₅ oxide", "family": "silicate, aluminate and oxynitride glasses", "design": {"Al": 0, "Mg": 0, "Sr": 0, "La": 0, "Y": 5, "Sc": 10, "Ta": 0, "Ti": 0, "nitrogen": 0}, "nominal_atomic_percent": {"Si": 29.06, "Sc": 3.42, "Y": 1.71, "O": 65.81}, "method": "One small cell of this glass, which a learned potential quenched from the melt. r²SCAN in the DFT code relaxed the atoms without spin, in a cell whose volume the potential had set, and HSE06 was run on the result. A gap lies between a cell's highest filled and lowest empty levels at Γ, so tail and defect states count. The formation energy is from the elements' crystals and O₂ and N₂ molecules, with no correction. The quench is many orders of magnitude faster than any real melt's, and the glass has no hydrogen or pores, so a deposited film may be denser or lighter. This composition may crystallise or unmix when it is really melted.", "check_against_measurements": "None of these values has been checked against measurements.", "atoms_in_the_cell": {"O": 52, "Sc": 3, "Si": 23, "Y": 1}, "shows_crystalline_order": false, "formation_energy_ev_per_atom": -3.014, "r2scan_gap_ev": 4.709, "hse06_gap_ev": 5.756, "relaxation": {"converged": true, "steps": 7, "energy_change_ev": -0.116, "largest_force_left_ev_per_angstrom": 0.054}, "structure_from_the_learned_potential": {"cubic_cell_side_angstrom": 10.604, "positions_angstrom": {"O": [[9.804, 3.251, 8.566], [4.305, 9.492, 6.582], [8.592, 1.307, 9.768], [8.709, 0.923, 4.611], [2.712, 7.876, 3.359], [6.103, 0.847, 9.121], [6.652, 1.7, 3.049], [10.049, 3.236, 0.528], [1.86, 8.7, 5.891], [5.889, 3.825, 1.613], [7.991, 7.5, 8.996], [7.729, 3.79, 10.343], [2.651, 5.056, 9.16], [2.133, 10.164, 2.201], [1.389, 3.499, 2.134], [5.046, 1.457, 0.948], [5.914, 8.454, 10.194], [7.683, 9.906, 2.836], [3.186, 3.186, 5.89], [3.885, 6.227, 5.735], [8.605, 7.465, 3.173], [7.776, 2.06, 7.424], [5.503, 5.448, 3.974], [8.786, 7.526, 6.619], [4.441, 8.939, 1.712], [2.446, 0.66, 6.649], [8.175, 5.002, 2.167], [6.308, 10.563, 5.033], [9.798, 2.916, 5.903], [8.762, 5.562, 4.767], [3.91, 10.18, 4.053], [10.57, 5.764, 2.768], [2.047, 5.803, 1.083], [7.955, 9.971, 7.905], [8.348, 4.772, 7.127], [5.451, 8.111, 4.616], [0.831, 1.426, 4.478], [4.021, 10.171, 10.077], [2.246, 5.258, 3.76], [0.285, 1.099, 1.486], [3.54, 7.438, 10.299], [0.85, 9.648, 10.548], [9.703, 2.827, 3.171], [6.54, 6.354, 6.22], [6.731, 6.099, 0.324], [10.217, 8.882, 8.354], [4.19, 2.587, 3.31], [8.22, 8.324, 0.792], [2.228, 9.215, 8.379], [3.798, 2.1, 9.27], [1.081, 7.157, 9.635], [10.203, 9.293, 2.232]], "Sc": [[3.919, 4.33, 4.402], [2.727, 1.47, 4.855], [2.211, 7.027, 4.967]], "Si": [[5.38, 6.557, 5.121], [1.404, 5.117, 2.375], [8.893, 3.248, 7.193], [5.413, 2.382, 2.226], [5.039, 9.577, 5.14], [8.669, 8.775, 2.26], [9.006, 5.903, 3.205], [0.703, 10.165, 1.449], [4.423, 8.733, 0.088], [0.058, 2.626, 1.874], [8.134, 6.08, 6.18], [2.665, 9.679, 6.895], [3.294, 9.234, 2.794], [9.939, 1.984, 4.566], [2.376, 6.29, 10.155], [0.949, 8.718, 9.222], [8.713, 8.502, 7.943], [7.119, 4.67, 0.984], [7.34, 0.492, 3.875], [4.736, 1.031, 10.0], [9.021, 2.88, 9.969], [7.21, 7.554, 10.4], [7.589, 0.841, 8.532]], "Y": [[2.613, 3.207, 8.031]]}}, "structure_relaxed_by_dft": {"cubic_cell_side_angstrom": 10.604, "positions_angstrom": {"O": [[9.706, 3.279, 8.56], [4.336, 9.522, 6.6], [8.571, 1.292, 9.757], [8.713, 0.916, 4.629], [2.695, 7.894, 3.329], [6.096, 0.804, 9.12], [6.664, 1.695, 3.047], [10.031, 3.212, 0.51], [1.916, 8.706, 5.906], [5.867, 3.822, 1.634], [8.015, 7.46, 9.031], [7.687, 3.754, 10.383], [2.689, 5.065, 9.129], [2.156, 10.19, 2.2], [1.355, 3.5, 2.124], [5.069, 1.424, 0.952], [5.951, 8.463, 10.231], [7.695, 9.896, 2.845], [3.198, 3.232, 5.828], [3.861, 6.25, 5.679], [8.593, 7.462, 3.203], [7.752, 2.005, 7.403], [5.548, 5.456, 3.985], [8.815, 7.474, 6.663], [4.471, 8.94, 1.748], [2.501, 0.713, 6.617], [8.156, 4.989, 2.198], [6.313, 10.576, 5.036], [9.757, 2.939, 5.897], [8.755, 5.56, 4.789], [3.902, 10.204, 4.076], [10.554, 5.751, 2.787], [1.981, 5.791, 1.028], [7.94, 9.92, 7.915], [8.221, 4.732, 7.105], [5.427, 8.133, 4.593], [0.821, 1.481, 4.468], [4.022, 10.134, 10.108], [2.275, 5.285, 3.697], [0.265, 1.083, 1.497], [3.563, 7.423, 10.333], [0.856, 9.617, 10.572], [9.661, 2.803, 3.153], [6.52, 6.422, 6.212], [6.734, 6.097, 0.361], [10.221, 8.897, 8.36], [4.188, 2.575, 3.287], [8.271, 8.318, 0.801], [2.218, 9.329, 8.377], [3.803, 2.048, 9.283], [1.136, 7.172, 9.548], [10.232, 9.282, 2.277]], "Sc": [[3.945, 4.357, 4.313], [2.729, 1.523, 4.821], [2.188, 7.056, 4.936]], "Si": [[5.361, 6.587, 5.102], [1.387, 5.115, 2.354], [8.821, 3.232, 7.182], [5.418, 2.361, 2.221], [5.043, 9.591, 5.15], [8.698, 8.77, 2.282], [8.995, 5.899, 3.223], [0.719, 10.157, 1.469], [4.452, 8.71, 0.134], [0.033, 2.612, 1.869], [8.093, 6.072, 6.19], [2.691, 9.726, 6.882], [3.311, 9.255, 2.817], [9.917, 2.004, 4.563], [2.387, 6.294, 10.128], [0.97, 8.746, 9.214], [8.723, 8.466, 7.977], [7.106, 4.66, 1.013], [7.348, 0.485, 3.876], [4.745, 0.981, 10.015], [8.978, 2.863, 9.971], [7.236, 7.543, 10.438], [7.583, 0.795, 8.528]], "Y": [[2.773, 3.238, 7.996]]}}, "run_times": ["a learned potential's quench at 7 K/ps in LAMMPS, 4 melts to a run, 4 runs (398 to 400 atoms): 4,187 to 4,237 s each on 4 vCPUs (AMD EPYC).", "a learned potential's quench of 6 small cells in LAMMPS (79 atoms): 218 s on 4 vCPUs (AMD EPYC).", "r²SCAN relaxation, 6 runs (79 atoms): 34 to 52 s each on 16 vCPUs (AMD EPYC, Intel Xeon).", "r²SCAN single point, 6 runs (79 atoms): 10 to 12 s each on 16 vCPUs (AMD EPYC).", "HSE06 single point, 6 runs (79 atoms): 21 to 22 s each on 16 vCPUs (AMD EPYC)."]}